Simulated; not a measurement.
{"series": "Adsorption of SiMe3(NMe2) on GaN(0001)", "what_changes": "how the surface is ended", "about": "These values are gathered from the members' own records, and the series may have further members that aren't given here. A pair of members is compared in the methods that have both. The methods disagree on it if two put it in opposite orders, each by more than any stated margin, and it's otherwise too close to tell if one is within that margin. Signs are counted likewise. A percentage is null where the mean size is within the margin. Agreement between methods doesn't show that they're right.", "quantities": [{"quantity": "adsorption energy, in eV", "methods_and_checks": ["Plane-wave PAW DFT, with one adsorbate in a periodic slab's cell. A learned potential proposed the poses, r²SCAN+rVV10 relaxed the best, and the other functionals took its lowest structure, which they relaxed again on metals and left as it was elsewhere, so another form may be lower in them. Each value is for the lowest structure found in which the adsorbate stays whole, counted from the clean slab and the free adsorbate, and is negative for binding. A member that reacted in every start, or in effect in its lowest structure, is missing. Reactions weren't searched for and no barrier was calculated, so a member with no remark on a lower product may be only metastable too. Members can also differ in their cell, as each one's coverage shows, and unlike surfaces in their slab's thickness and in how fully they're ended."], "members": [{"member": "GaN(0001), with three Cl for every four top Ga atoms", "note": "1.0 per nm²; no bond to the surface; its class is unchecked against measurements; its own record has a doubt", "r²SCAN+rVV10": -0.49, "rev-vdW-DF2": -0.46, "RPBE-D3": -0.46, "HSE06-D3": -0.57}, {"member": "GaN(0001), with three F for every four top Ga atoms", "note": "1.0 per nm²; N bonded to the surface's Ga at 2.10 Å, with 6 Ga–F bonds of the slab opened; its class is unchecked against measurements", "r²SCAN+rVV10": -2.07, "rev-vdW-DF2": -1.57, "RPBE-D3": -1.56, "HSE06-D3": -2.06, "ωB97M-V": -2.06}, {"member": "GaN(0001), with H on three in four of the top Ga atoms", "note": "1.0 per nm²; C bonded to the surface's Ga at 2.32 Å; its class is unchecked against measurements", "r²SCAN+rVV10": -1.06, "rev-vdW-DF2": -0.88, "RPBE-D3": -0.88, "HSE06-D3": -1.2, "ωB97M-V": -1.13}, {"member": "GaN(0001), with NH₂ on three in four of the top Ga atoms and NH₃ on the rest", "note": "1.0 per nm²; no bond to the surface; its class is unchecked against measurements", "r²SCAN+rVV10": -0.61, "rev-vdW-DF2": -0.52, "RPBE-D3": -0.57, "HSE06-D3": -0.61, "ωB97M-V": -0.67}, {"member": "GaN(0001), with OH on three in four of the top Ga atoms and H₂O on the rest", "note": "1.0 per nm²; hydrogen-bonded; counted from a metastable form of the clean slab; the search also met a lower product of a reaction, at -0.91 eV in r²SCAN+rVV10; its class is unchecked against measurements", "r²SCAN+rVV10": -0.67, "rev-vdW-DF2": -0.57, "RPBE-D3": -0.59, "HSE06-D3": -0.67, "ωB97M-V": -0.66}], "agreement": {"margin": 0.05, "all methods": {"on_each_member's_sign": {"agree": 5, "disagree": 0}, "on_each_pair's_order": {"agree": 8, "disagree": 0, "too_close_to_tell": 2}}, "rev-vdW-DF2 against r²SCAN+rVV10": {"on_each_member's_sign": {"agree": 5, "disagree": 0}, "on_each_pair's_order": {"agree": 9, "disagree": 0, "too_close_to_tell": 1}, "mean_difference": 0.18, "mean_absolute_difference_as_percent_of_the_mean_size": 18.4, "mean_absolute_difference_in_changes_between_members_as_percent_of_their_mean_size": 28.5}, "RPBE-D3 against r²SCAN+rVV10": {"on_each_member's_sign": {"agree": 5, "disagree": 0}, "on_each_pair's_order": {"agree": 9, "disagree": 0, "too_close_to_tell": 1}, "mean_difference": 0.168, "mean_absolute_difference_as_percent_of_the_mean_size": 17.1, "mean_absolute_difference_in_changes_between_members_as_percent_of_their_mean_size": 30.5}, "HSE06-D3 against r²SCAN+rVV10": {"on_each_member's_sign": {"agree": 5, "disagree": 0}, "on_each_pair's_order": {"agree": 9, "disagree": 0, "too_close_to_tell": 1}, "mean_difference": -0.042, "mean_absolute_difference_as_percent_of_the_mean_size": 4.7, "mean_absolute_difference_in_changes_between_members_as_percent_of_their_mean_size": 10.5}, "ωB97M-V against r²SCAN+rVV10": {"on_each_member's_sign": {"agree": 4, "disagree": 0}, "on_each_pair's_order": {"agree": 5, "disagree": 0, "too_close_to_tell": 1}, "mean_difference": -0.0275, "mean_absolute_difference_as_percent_of_the_mean_size": 3.4, "mean_absolute_difference_in_changes_between_members_as_percent_of_their_mean_size": 6.5}}}]}